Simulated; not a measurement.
{"material": "R-3m Al₄C₃(0001) on F-43m InSb(111)A", "family": "junctions of semiconductors and insulators", "design": {"substrate": "InSb", "film": "Al4C3", "fit": 1}, "method": "One abrupt interface between two stoichiometric slabs in vacuum, at 0 K, with the film strained to the substrate. Indices are on the axes of each space group's standard setting. Each crystal was relaxed beforehand in r²SCAN+rVV10 in VASP. The learned potential PET-MAD ranked its faces and endings, and with D3 chose the arrangement, and but for magnetic metals and some other magnets set the film's thinning and inner displacements and each slab's far face, which DFT holds as they are. r²SCAN+rVV10 in our DFT code (PAW, 480 eV, dipole correction) relaxed up to 6 Å on each side of the interface, and the same atoms of each slab alone, for up to three pairs of endings. The values are those of the pair with the highest work of separation less the cost of its two cuts, which is the potential's less what the bare slabs gain in DFT. Band edges are those of the unstrained bulk crystals in HSE06, plus any spin–orbit shift, lined up by the atoms' potentials in each slab's middle, and followed to the interface along any field there. The spin–orbit shifts of InSb are HSE06's own, on that build. They're how far the whole zone's edges move, against the mean potential, when the coupling is turned on. A bare slab's levels follow its field only until a band edge reaches the Fermi level, but the dipole follows it all the way, as the joined cell's levels do.", "check_against_measurements": {"summary": "The valence offsets were compared with published measurements on 103 pairs, whatever face was measured, and the conduction offsets on 40, many of them derived from measured gaps. They were 0.91 and 0.93 eV off (root mean square). Half of the valence offsets were within 0.38 eV, but 19 missed by over 1 eV, and the worst by 3.9 eV. Sorted afterwards, those with a face that is said to be made neutral by a partly filled plane, or with a warning of a field, did no better than predicting no change, and those with a gap of over 6 eV were about 1.2 eV off. The work and the dipole are unchecked. About a fifth of the library was added after this comparison: most of its magnets, ordered alloys and semimetals, every crystal of over 24 atoms, and those with Pr, Nd or a noble gas.", "properties": {"valence offset": {"bar": "missed, with a mean error in a change of 0.92 eV, against a bar of 0.35 and 1.76 for predicting no change", "least_change_taken_as_resolved": "0.95 eV"}, "conduction offset": {"bar": "missed, with a mean error in a change of 0.70 eV, against a bar of 0.35 and 1.42 for predicting no change", "least_change_taken_as_resolved": "0.95 eV"}}}, "known_limit": "Our DFT code often warns that a k-mesh, which is shifted off Γ, lacks the crystal's symmetry. For 107 bulk crystals with that warning, the HSE06 gaps were within 0.1 eV of VASP's. Its effect on the slabs is untested.", "warnings": ["Nothing tests how far the two crystals would react in time, or whether this interface could be grown. Other faces, endings or oxygen contents can give very different values."], "caution": "Some of these results are doubtful; see the notes after them.", "substrate": {"formula": "InSb", "space_group": "F-43m", "lattice_lengths_A": [6.528, 6.528, 6.528], "face": "(111)A", "cells_in_the_ending": 4, "outer_planes_before_relaxing": "In₃, Sb₄ at 0.9 Å", "on_the_relaxed_bare_face": "each element's outermost atom lies at a depth of 0.0 Å for In and 0.0 Å for Sb", "hse06_gap_eV": 0.06, "r2scan_rvv10_gap_without_spin_orbit_coupling_eV": 0.09, "spin_orbit_coupling_included": true, "bare_ionisation_energy_eV": null, "bare_electron_affinity_eV": null}, "film": {"formula": "Al4C3", "space_group": "R-3m", "lattice_lengths_A": [3.33, 3.33, 24.898], "face": "(0001)", "cells_in_the_ending": 1, "outer_planes_before_relaxing": "Al, C at 0.3 Å, Al at 2.2 Å", "on_the_relaxed_bare_face": "each element's outermost atom lies at a depth of 0.0 Å for Al and 0.2 Å for C", "note": "The lattice lengths are the unstrained crystal's, and the bare levels the strained film's.", "hse06_gap_eV": 2.14, "r2scan_rvv10_gap_without_spin_orbit_coupling_eV": 1.67, "spin_orbit_coupling_included": false, "bare_ionisation_energy_eV": 5.39, "bare_electron_affinity_eV": 3.25}, "fit": "7 cells of Al₄C₃(0001) on 4 of InSb(111)A, with [5-4-10] along [10-1], in 73.8 Å² and 195 atoms; the film is strained by +4.8% and +4.8% in the plane and −1.2% along its normal", "values": {"valence_offset_eV": null, "conduction_offset_eV": null, "work_of_separation_J_per_m2": 0.57, "shortest_distance_across_A": 2.66, "interface_dipole_eV": -0.5, "alignment": null}, "standard_errors": {}, "definitions": {"valence_offset_eV": "The film's valence edge less the substrate's.", "conduction_offset_eV": "The film's conduction edge less the substrate's.", "work_of_separation_J_per_m2": "The energy to part the interface into two relaxed slabs, with the film still strained.", "shortest_distance_across_A": "The shortest distance between an atom of the substrate and one of the film.", "interface_dipole_eV": "How far joining raises the film's levels against the substrate's, from where a common vacuum level puts them."}, "search": ["the learned potential PET-MAD, with D3's dispersion, relaxed 32 placings of 2 pairs of endings, and has a work of separation of 0.56 J/m² for this one", "InSb(111)A is made neutral by a partly filled outer plane, and ends, before relaxing and in 4 cells of its face, in In₃, Sb₄ at 0.9 Å", "Al₄C₃ ends, before relaxing and in one cell of its face, in Al, C at 0.3 Å, Al at 2.2 Å"], "other_endings": null, "bonding": "shortest distance across 2.66 Å (C–In, the film's atom first); contacts within 1.17 times their covalent radii and 0.7 Å of both atoms' shortest: Al–In 4.1 per nm² at 2.94–2.96 Å, Al–Sb 4.1 per nm² at 2.96–2.98 Å", "structure": {"cell_A": [[9.231, 0.0, 0.0], [-4.616, 7.995, 0.0], [0.0, 0.0, 60.48]], "symbols": "In Sb Sb Sb Sb In In In In Sb Sb Sb Sb In In In In Sb Sb Sb Sb In In In In Sb Sb Sb Sb In In In In Sb Sb Sb Sb In In In In Sb Sb Sb Sb In In In Al C Al C Al C Al Al C Al C Al C Al Al C Al C Al C Al Al C Al C Al C Al Al C Al C Al C Al Al C Al C Al C Al Al C Al C Al C Al Al C Al C Al C Al Al C Al C Al C Al Al C Al C Al C Al Al C Al C Al C Al Al C Al C Al C Al Al C Al C Al C Al Al C Al C Al C Al Al C Al C Al C Al Al C Al C Al C Al Al C Al C Al C Al Al C Al C Al C Al Al C Al C Al C Al Al C Al C Al C Al Al C Al C Al C Al", "substrate_atoms": 48, "positions_from_the_learned_potential_A": [[9.19, 0.01, 6.71], [4.62, 7.98, 9.65], [-2.29, 3.99, 9.24], [0.0, 7.96, 9.24], [2.29, 4.0, 9.25], [2.42, 1.38, 10.3], [-0.0, 5.32, 10.29], [6.81, 1.38, 10.3], [4.62, 5.19, 10.3], [2.31, 1.33, 13.16], [0.0, 5.33, 13.16], [6.92, 1.33, 13.16], [4.62, 5.33, 13.16], [4.62, 2.66, 14.1], [2.31, 6.66, 14.1], [0.0, 2.66, 14.1], [-2.31, 6.66, 14.1], [4.62, 2.66, 16.93], [2.31, 6.66, 16.93], [0.0, 2.66, 16.93], [-2.31, 6.66, 16.93], [-2.31, 4.0, 17.87], [-4.62, 7.99, 17.87], [2.31, 4.0, 17.87], [0.0, 7.99, 17.87], [-2.31, 4.0, 20.69], [-4.62, 7.99, 20.69], [2.31, 4.0, 20.69], [0.0, 7.99, 20.69], [-0.0, 5.33, 21.64], [2.31, 1.33, 21.64], [4.62, 5.33, 21.64], [6.92, 1.33, 21.64], [-0.01, 5.34, 24.47], [2.32, 1.37, 24.44], [4.62, 5.31, 24.44], [6.89, 1.36, 24.44], [2.33, 6.68, 25.37], [4.61, 2.68, 25.5], [-2.33, 6.7, 25.38], [-0.02, 2.65, 25.37], [2.51, 7.01, 28.16], [4.6, 2.68, 28.36], [-2.73, 6.72, 28.17], [0.16, 2.33, 28.17], [-1.99, 4.01, 28.75], [-0.2, 7.72, 28.75], [2.13, 4.32, 28.75], [-0.69, 7.26, 53.77], [5.25, 0.78, 53.6], [5.25, 0.79, 51.65], [-0.68, 7.26, 50.67], [3.28, 1.16, 49.7], [3.27, 1.17, 47.79], [-0.68, 7.26, 47.48], [3.27, 1.17, 45.68], [-0.68, 7.26, 45.36], [-0.68, 7.26, 43.45], [3.27, 1.17, 42.48], [-2.66, 7.64, 41.5], [-2.66, 7.64, 39.59], [3.27, 1.17, 39.27], [2.62, 3.07, 37.48], [3.27, 1.17, 37.16], [3.26, 1.13, 35.26], [5.24, 0.76, 34.27], [-0.7, 7.29, 33.26], [-0.64, 7.29, 31.27], [-0.02, 5.35, 31.23], [1.29, 1.55, 53.77], [2.61, 3.07, 53.6], [2.61, 3.07, 51.65], [1.29, 1.55, 50.67], [0.64, 3.45, 49.7], [0.64, 3.45, 47.79], [1.3, 1.55, 47.48], [0.64, 3.45, 45.68], [1.3, 1.55, 45.36], [1.3, 1.55, 43.45], [0.64, 3.45, 42.48], [-0.68, 1.93, 41.5], [-0.68, 1.93, 39.59], [0.64, 3.45, 39.27], [-0.02, 5.36, 37.48], [0.64, 3.45, 37.16], [0.66, 3.45, 35.24], [2.6, 3.09, 34.27], [1.26, 1.49, 33.32], [1.31, 1.5, 31.4], [-2.71, 7.62, 31.01], [5.25, 6.11, 53.77], [-2.66, 7.64, 53.6], [-2.66, 7.64, 51.65], [5.25, 6.12, 50.67], [9.21, 0.02, 49.7], [9.21, 0.03, 47.79], [5.25, 6.12, 47.48], [9.21, 0.03, 45.68], [5.25, 6.12, 45.36], [5.25, 6.12, 43.45], [9.21, 0.03, 42.48], [3.27, 6.5, 41.5], [3.27, 6.5, 39.59], [9.21, 0.03, 39.27], [-0.68, 1.93, 37.48], [9.21, 0.03, 37.16], [9.21, 0.02, 35.27], [-2.65, 7.63, 34.28], [5.23, 6.17, 33.32], [5.21, 6.13, 31.4], [5.8, 4.24, 31.32], [-1.34, 3.83, 53.77], [-0.03, 5.35, 53.6], [-0.02, 5.35, 51.65], [-1.34, 3.83, 50.67], [-2.0, 5.73, 49.7], [-2.0, 5.74, 47.79], [-1.34, 3.83, 47.48], [-2.0, 5.74, 45.68], [-1.34, 3.83, 45.36], [-1.34, 3.83, 43.45], [-2.0, 5.74, 42.48], [5.91, 4.21, 41.5], [5.91, 4.21, 39.59], [-2.0, 5.74, 39.27], [-2.66, 7.64, 37.48], [-2.0, 5.74, 37.16], [-2.01, 5.72, 35.25], [-0.02, 5.35, 34.16], [-1.36, 3.8, 33.26], [-1.39, 3.84, 31.27], [-0.64, 1.89, 31.01], [7.23, 0.4, 53.77], [-0.69, 1.93, 53.6], [-0.68, 1.93, 51.65], [7.23, 0.41, 50.67], [6.57, 2.31, 49.7], [6.57, 2.31, 47.79], [7.23, 0.41, 47.48], [6.57, 2.31, 45.68], [7.23, 0.41, 45.36], [7.23, 0.41, 43.45], [6.57, 2.31, 42.48], [5.25, 0.79, 41.5], [5.25, 0.79, 39.59], [6.57, 2.31, 39.27], [5.91, 4.21, 37.48], [6.57, 2.31, 37.16], [6.61, 2.31, 35.27], [-0.68, 1.94, 34.28], [7.3, 0.4, 33.32], [7.26, 0.44, 31.4], [3.28, 6.55, 31.01], [1.95, 4.97, 53.77], [3.27, 6.49, 53.6], [3.27, 6.5, 51.65], [1.95, 4.97, 50.67], [1.3, 6.87, 49.7], [1.3, 6.88, 47.79], [1.95, 4.98, 47.48], [1.3, 6.88, 45.68], [1.96, 4.98, 45.36], [1.95, 4.98, 43.45], [1.3, 6.88, 42.48], [-0.02, 5.36, 41.5], [-0.02, 5.36, 39.59], [1.3, 6.88, 39.27], [5.25, 0.79, 37.48], [1.3, 6.88, 37.16], [1.29, 6.89, 35.25], [3.27, 6.49, 34.29], [1.99, 4.97, 33.26], [1.97, 4.93, 31.27], [2.65, 2.96, 31.33], [4.59, 2.69, 53.77], [5.91, 4.21, 53.6], [5.91, 4.21, 51.65], [4.59, 2.69, 50.67], [3.94, 4.59, 49.7], [3.93, 4.6, 47.79], [4.59, 2.69, 47.48], [3.93, 4.6, 45.68], [4.59, 2.69, 45.36], [4.59, 2.69, 43.45], [3.93, 4.59, 42.48], [2.62, 3.07, 41.5], [2.61, 3.07, 39.59], [3.93, 4.6, 39.27], [3.27, 6.5, 37.48], [3.93, 4.59, 37.16], [3.91, 4.62, 35.26], [5.94, 4.22, 34.27], [4.6, 2.69, 33.45], [4.59, 2.69, 31.55], [5.33, 0.87, 31.32]], "relaxed_positions_A": [[9.19, 0.01, 6.71], [4.62, 7.98, 9.65], [-2.29, 3.99, 9.24], [0.0, 7.96, 9.24], [2.29, 4.0, 9.25], [2.42, 1.38, 10.3], [-0.0, 5.32, 10.29], [6.81, 1.38, 10.3], [4.62, 5.19, 10.3], [2.31, 1.33, 13.16], [0.0, 5.33, 13.16], [6.92, 1.33, 13.16], [4.62, 5.33, 13.16], [4.62, 2.66, 14.1], [2.31, 6.66, 14.1], [0.0, 2.66, 14.1], [-2.31, 6.66, 14.1], [4.62, 2.66, 16.93], [2.31, 6.66, 16.93], [0.0, 2.66, 16.93], [-2.31, 6.66, 16.93], [-2.31, 4.0, 17.87], [-4.62, 7.99, 17.87], [2.31, 4.0, 17.87], [0.0, 7.99, 17.87], [-2.31, 4.0, 20.69], [-4.62, 7.99, 20.69], [2.31, 4.0, 20.69], [0.0, 7.99, 20.69], [0.0, 5.33, 21.64], [2.31, 1.33, 21.64], [4.62, 5.33, 21.64], [6.92, 1.33, 21.64], [-0.01, 5.34, 24.49], [2.33, 1.39, 24.45], [4.64, 5.3, 24.45], [6.87, 1.34, 24.45], [2.34, 6.66, 25.35], [4.61, 2.68, 25.54], [-2.33, 6.73, 25.36], [-0.03, 2.64, 25.36], [2.56, 6.96, 28.18], [4.61, 2.67, 28.41], [-2.77, 6.81, 28.18], [0.11, 2.33, 28.2], [-2.0, 4.09, 28.71], [-0.16, 7.68, 28.73], [2.1, 4.29, 28.74], [-0.69, 7.25, 53.83], [5.25, 0.78, 53.65], [5.25, 0.78, 51.71], [-0.69, 7.25, 50.73], [3.27, 1.16, 49.76], [3.27, 1.16, 47.85], [-0.68, 7.25, 47.53], [3.27, 1.16, 45.74], [-0.68, 7.25, 45.42], [-0.68, 7.25, 43.51], [3.27, 1.16, 42.53], [-2.66, 7.63, 41.56], [-2.66, 7.63, 39.65], [3.27, 1.16, 39.33], [2.61, 3.07, 37.54], [3.27, 1.16, 37.22], [3.26, 1.12, 35.32], [5.24, 0.75, 34.35], [-0.68, 7.28, 33.29], [-0.64, 7.29, 31.32], [-0.02, 5.35, 31.22], [1.29, 1.54, 53.83], [2.61, 3.06, 53.65], [2.61, 3.06, 51.71], [1.29, 1.54, 50.73], [0.64, 3.44, 49.76], [0.63, 3.45, 47.85], [1.29, 1.54, 47.53], [0.64, 3.45, 45.74], [1.3, 1.54, 45.42], [1.29, 1.54, 43.51], [0.63, 3.45, 42.53], [-0.68, 1.92, 41.56], [-0.68, 1.92, 39.65], [0.63, 3.45, 39.33], [-0.02, 5.35, 37.54], [0.64, 3.45, 37.22], [0.65, 3.45, 35.3], [2.6, 3.09, 34.35], [1.27, 1.5, 33.35], [1.31, 1.51, 31.44], [-2.71, 7.62, 31.04], [5.25, 6.11, 53.83], [-2.66, 7.63, 53.65], [-2.66, 7.63, 51.71], [5.25, 6.11, 50.73], [9.21, 0.01, 49.76], [9.21, 0.02, 47.85], [5.25, 6.11, 47.53], [9.21, 0.02, 45.74], [5.25, 6.11, 45.42], [5.25, 6.11, 43.51], [9.21, 0.02, 42.53], [3.27, 6.49, 41.56], [3.27, 6.49, 39.65], [9.21, 0.02, 39.33], [-0.68, 1.92, 37.54], [9.21, 0.02, 37.22], [9.21, 0.02, 35.32], [-2.66, 7.63, 34.34], [5.22, 6.15, 33.34], [5.22, 6.11, 31.43], [5.8, 4.22, 31.3], [-1.35, 3.82, 53.83], [-0.03, 5.34, 53.65], [-0.02, 5.35, 51.71], [-1.35, 3.83, 50.73], [-2.0, 5.73, 49.76], [-2.0, 5.73, 47.85], [-1.34, 3.83, 47.53], [-2.0, 5.73, 45.74], [-1.34, 3.83, 45.42], [-1.34, 3.83, 43.51], [-2.0, 5.73, 42.53], [5.91, 4.21, 41.56], [5.91, 4.21, 39.65], [-2.0, 5.73, 39.33], [-2.66, 7.63, 37.54], [-2.0, 5.73, 37.22], [-2.01, 5.72, 35.3], [-0.02, 5.35, 34.25], [-1.36, 3.82, 33.29], [-1.39, 3.84, 31.32], [-0.64, 1.9, 31.03], [7.23, 0.4, 53.83], [-0.69, 1.92, 53.65], [-0.68, 1.92, 51.71], [7.23, 0.4, 50.73], [6.57, 2.3, 49.76], [6.57, 2.3, 47.85], [7.23, 0.4, 47.53], [6.57, 2.3, 45.74], [7.23, 0.4, 45.42], [7.23, 0.4, 43.51], [6.57, 2.3, 42.53], [5.25, 0.78, 41.56], [5.25, 0.78, 39.65], [6.57, 2.3, 39.33], [5.91, 4.21, 37.54], [6.57, 2.3, 37.22], [6.62, 2.32, 35.32], [-0.68, 1.93, 34.34], [7.28, 0.41, 33.34], [7.25, 0.43, 31.43], [3.28, 6.55, 31.04], [1.95, 4.97, 53.83], [3.27, 6.49, 53.65], [3.27, 6.49, 51.71], [1.95, 4.97, 50.73], [1.3, 6.87, 49.76], [1.29, 6.87, 47.85], [1.95, 4.97, 47.53], [1.29, 6.87, 45.74], [1.95, 4.97, 45.42], [1.95, 4.97, 43.51], [1.29, 6.87, 42.53], [-0.02, 5.35, 41.56], [-0.02, 5.35, 39.65], [1.29, 6.87, 39.33], [5.25, 0.78, 37.54], [1.3, 6.87, 37.22], [1.29, 6.89, 35.3], [3.26, 6.49, 34.34], [1.98, 4.96, 33.29], [1.97, 4.92, 31.32], [2.66, 2.96, 31.31], [4.59, 2.68, 53.83], [5.91, 4.2, 53.65], [5.91, 4.2, 51.71], [4.59, 2.68, 50.73], [3.93, 4.58, 49.76], [3.93, 4.59, 47.85], [4.59, 2.68, 47.53], [3.93, 4.59, 45.74], [4.59, 2.68, 45.42], [4.59, 2.68, 43.51], [3.93, 4.59, 42.53], [2.61, 3.06, 41.56], [2.61, 3.07, 39.65], [3.93, 4.59, 39.33], [3.27, 6.49, 37.54], [3.93, 4.59, 37.22], [3.9, 4.62, 35.32], [5.94, 4.21, 34.36], [4.6, 2.68, 33.48], [4.59, 2.68, 31.59], [5.32, 0.87, 31.29]], "largest_force_eV_per_A": 0.067}, "notes_on_the_results": {"warnings": ["The slab of InSb carries a field. The values are less sure for that.", "Alone, the slab of InSb has states deep in its gap, as a face that isn't fully reconstructed does. Its bare levels, the dipole and the work may therefore be far from a real surface's, and so may the line-up where the crystals hardly bond.", "Spin–orbit coupling may close or invert InSb's gap, so its edges may be out by a few tenths of an eV.", "The joined cell has next to no gap in r²SCAN, so the offsets depend on how the states there are filled.", "The comparison with measurements had no search of the whole zone, and took every spin–orbit shift from r²SCAN, so it doesn't test how the edges of InSb are found here."], "why_null": "Values of bare_ionisation_energy_eV, bare_electron_affinity_eV, valence_offset_eV, conduction_offset_eV, alignment and other_endings that aren't known to be sound are left out."}, "run_times": ["structure search with the learned potential PET-MAD and D3 (195 atoms): 554 s on 16 vCPUs (AMD EPYC).", "r²SCAN+rVV10 potentials and edges of a bulk crystal in our DFT code, 2 runs (2 to 7 atoms): 5 s each on 16 vCPUs (AMD EPYC).", "HSE06 band edges of a bulk crystal in our DFT code, 2 runs (2 to 7 atoms): 6 to 17 s each on 16 vCPUs (AMD EPYC).", "r²SCAN+rVV10 relaxation of a slab in our DFT code, 5 runs (48 to 195 atoms): 58 to 888 s each on 16 vCPUs (AMD EPYC, Intel Xeon).", "r²SCAN+rVV10 single point of a slab in our DFT code, 5 runs (48 to 195 atoms): 77 to 525 s each on 16 vCPUs (AMD EPYC, Intel Xeon).", "HSE06 band edges of InSb, at listed points and over the zone, in our DFT code (2 atoms): 8 s on 16 vCPUs (AMD EPYC).", "HSE06 band edges of InSb over the zone, without and with spin–orbit coupling, each started from r²SCAN, in our DFT code (2 atoms): 74 s on 16 vCPUs (Intel Xeon).", "HSE06 band edges of Al₄C₃, at listed points and over the zone, in our DFT code (7 atoms): 10 s on 16 vCPUs (AMD EPYC)."]}